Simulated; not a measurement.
{"material": "Ia-3 In₂O₃(100) on I4/mmm Rb₂CaH₄(001)", "family": "junctions of semiconductors and insulators", "design": {"substrate": "Rb2CaH4", "film": "In2O3", "fit": 1}, "method": "One abrupt interface between two stoichiometric slabs in vacuum, at 0 K, with the film strained to the substrate. Indices are on the axes of each space group's standard setting. Each crystal was relaxed beforehand in r²SCAN+rVV10 in VASP. The learned potential PET-MAD ranked its faces and endings, and with D3 chose the arrangement, and but for magnetic metals and some other magnets set the film's thinning and inner displacements and each slab's far face, which DFT holds as they are. r²SCAN+rVV10 in our DFT code (PAW, 480 eV, dipole correction) relaxed up to 6 Å on each side of the interface, and the same atoms of each slab alone, for up to three pairs of endings. The values are those of the pair with the highest work of separation less the cost of its two cuts, which is the potential's less what the bare slabs gain in DFT. That pair's bare film is then compared, by its shape, with a table, made once beforehand, of the substrates that this library's calculations relaxed for the same cut of its face. Here the most like of them lies clearly above the lowest in a cell that tiles this one, of those with no more paired anions. So the film is also started from that lowest slab, strained to fit, and relaxed and run in the same way as the search's. It ends 0.45 J/m² lower, so the work of separation, the film's bare levels and the dipole are that film's. The field that carries the film's band edges to the interface in the joined cell is still fitted with the search's own film. Band edges are those of the unstrained bulk crystals in HSE06, plus any spin–orbit shift, lined up by the atoms' potentials in each slab's middle, and followed to the interface along any field there. The spin–orbit shifts of Rb₂CaH₄ and In₂O₃ are from r²SCAN in VASP.", "check_against_measurements": {"summary": "The valence offsets were compared with published measurements on 103 pairs, whatever face was measured, and the conduction offsets on 40, many of them derived from measured gaps. They were 0.91 and 0.93 eV off (root mean square). Half of the valence offsets were within 0.38 eV, but 19 missed by over 1 eV, and the worst by 3.9 eV. Sorted afterwards, those with a face that is said to be made neutral by a partly filled plane, or with a warning of a field, did no better than predicting no change, and those with a gap of over 6 eV were about 1.2 eV off. The work and the dipole are unchecked. About a fifth of the library was added after this comparison: most of its magnets, ordered alloys and semimetals, every crystal of over 24 atoms, and those with Pr, Nd or a noble gas.", "properties": {"valence offset": {"bar": "missed, with a mean error in a change of 0.92 eV, against a bar of 0.35 and 1.76 for predicting no change", "least_change_taken_as_resolved": "0.95 eV"}, "conduction offset": {"bar": "missed, with a mean error in a change of 0.70 eV, against a bar of 0.35 and 1.42 for predicting no change", "least_change_taken_as_resolved": "0.95 eV"}}}, "known_limit": "Our DFT code often warns that a k-mesh, which is shifted off Γ, lacks the crystal's symmetry. For 107 bulk crystals with that warning, the HSE06 gaps were within 0.1 eV of VASP's. Its effect on the slabs is untested.", "warnings": ["Only those faces of In₂O₃ that have small cells were tried, so it may have one of lower energy.", "Nothing tests how far the two crystals would react in time, or whether this interface could be grown. Other faces, endings or oxygen contents can give very different values."], "caution": "Some of these results are doubtful; see the notes after them.", "substrate": {"formula": "Rb2CaH4", "space_group": "I4/mmm", "lattice_lengths_A": [4.459, 4.459, 14.713], "face": "(001)", "cells_in_the_ending": 1, "outer_planes_before_relaxing": "RbH, CaH₂ at 2.3 Å", "on_the_relaxed_bare_face": "each element's outermost atom lies at a depth of 0.0 Å for H, 0.1 Å for Rb and 2.3 Å for Ca", "hse06_gap_eV": 4.43, "r2scan_rvv10_gap_without_spin_orbit_coupling_eV": 3.72, "spin_orbit_coupling_included": true, "bare_ionisation_energy_eV": 4.67, "bare_electron_affinity_eV": 0.24}, "film": {"formula": "In2O3", "space_group": "Ia-3", "lattice_lengths_A": [10.15, 10.15, 10.15], "face": "(100)", "cells_in_the_ending": 1, "outer_planes_before_relaxing": "O, In₂ at 1.2 Å, In₂ at 1.5 Å, O₇ at 2.4 Å (the cut goes through a plane of O₈, and leaves it partly filled, with O)", "on_the_relaxed_bare_face": "each element's outermost atom lies at a depth of 0.0 Å for O and 1.2 Å for In", "note": "The lattice lengths are the unstrained crystal's, and the bare levels the strained film's.", "hse06_gap_eV": 2.6, "r2scan_rvv10_gap_without_spin_orbit_coupling_eV": 1.61, "spin_orbit_coupling_included": true, "bare_ionisation_energy_eV": 8.19, "bare_electron_affinity_eV": 5.59}, "fit": "1 cell of In₂O₃(100) on 5 of Rb₂CaH₄(001), with [010] along [2-10], in 99.4 Å² and 265 atoms; the film is strained by −1.8% and −1.8% in the plane and +1.8% along its normal", "values": {"valence_offset_eV": -0.8, "conduction_offset_eV": -2.62, "work_of_separation_J_per_m2": 1.13, "shortest_distance_across_A": 1.81, "interface_dipole_eV": 2.72, "alignment": "staggered (type II), with the lower conduction edge in In₂O₃ and the higher valence edge in Rb₂CaH₄"}, "standard_errors": {}, "definitions": {"valence_offset_eV": "The film's valence edge less the substrate's.", "conduction_offset_eV": "The film's conduction edge less the substrate's.", "work_of_separation_J_per_m2": "The energy to part the interface into two relaxed slabs, with the film still strained.", "shortest_distance_across_A": "The shortest distance between an atom of the substrate and one of the film.", "interface_dipole_eV": "How far joining raises the film's levels against the substrate's, from where a common vacuum level puts them."}, "search": ["the learned potential PET-MAD, with D3's dispersion, relaxed 32 placings of 2 pairs of endings, and has a work of separation of 1.66 J/m² for this one, against its own bare slabs", "Rb₂CaH₄ ends, before relaxing and in one cell of its face, in RbH, CaH₂ at 2.3 Å", "In₂O₃ ends, before relaxing and in one cell of its face, in O, In₂ at 1.2 Å, In₂ at 1.5 Å, O₇ at 2.4 Å (the cut goes through a plane of O₈, and leaves it partly filled, with O)"], "other_endings": ["with In₂O₃ ending in O₂, In₂ at 1.2 Å, In₂ at 1.5 Å, O₆ at 2.3 Å (the cut goes through a plane of O₈, and leaves it partly filled, with O₂), the search's own cells rank 0.28 J/m² behind in the same DFT, and that pair was taken no further"], "bonding": "shortest distance across 1.81 Å (In–H, the film's atom first); contacts within 1.17 times their covalent radii and 0.7 Å of both atoms' shortest: In–H 4.0 per nm² at 1.81–1.91 Å, O–Ca 1.0 per nm² at 2.47 Å, O–Rb 13.1 per nm² at 2.58–3.09 Å", "structure": {"cell_A": [[4.459, 8.918, 0.0], [-8.918, 4.459, 0.0], [0.0, 0.0, 56.0]], "symbols": "H Rb Ca H H Rb H H Rb Ca H H Rb H H Rb Ca H H Rb H H Rb Ca H H Rb H H Rb Ca H H Rb H H Rb Ca H H Rb H H Rb Ca H H Rb H H Rb Ca H H Rb H H Rb Ca H H Rb H H Rb Ca H H Rb H H Rb Ca H H Rb H H Rb Ca H H Rb H H Rb Ca H H Rb H H Rb Ca H H Rb H H Rb Ca H H Rb H O In In In In O O O O O O O O O O O In In In In In In In In O O O O O O O O O O O O In In In In In In In In O O O O O O O O O O O O In In In In In In In In O O O O O O O O O O O O In In In In In In In In O O O O O O O O O O O O In In In In In In In In O O O O O O O O O O O O In In In In In In In In O O O O O O O O O O O O In In In In In In In In O O O O O O O O O O O In In In In O", "substrate_atoms": 105, "positions_from_the_learned_potential_A": [[-4.46, 4.45, 6.85], [-2.23, 6.68, 6.95], [-0.0, 8.92, 9.15], [-2.23, 8.92, 9.16], [0.0, 6.69, 9.17], [-2.23, 6.69, 11.32], [-0.0, 8.92, 11.44], [-2.23, 6.69, 14.2], [-4.46, 4.46, 14.32], [-2.23, 6.69, 16.5], [-0.0, 6.69, 16.5], [-2.23, 8.92, 16.5], [-0.0, 8.92, 18.68], [-2.23, 6.69, 18.8], [-4.46, 4.46, 21.55], [-2.23, 6.69, 21.68], [-4.44, 4.5, 23.84], [-2.24, 4.55, 23.67], [-4.33, 6.71, 23.5], [-2.38, 6.92, 25.32], [0.04, 8.04, 26.03], [-4.46, 8.91, 6.85], [-2.23, 11.14, 6.95], [-4.46, 4.46, 9.15], [-6.69, 4.46, 9.16], [-4.46, 2.23, 9.17], [-2.23, 11.15, 11.32], [-4.46, 4.46, 11.44], [-2.23, 11.15, 14.2], [-4.46, 8.92, 14.32], [-2.23, 11.15, 16.5], [-0.0, 11.15, 16.5], [-6.69, 4.46, 16.5], [-4.46, 4.46, 18.68], [-2.23, 11.15, 18.8], [-4.46, 8.92, 21.55], [-2.23, 11.15, 21.68], [-4.48, 9.03, 24.05], [-2.19, 9.05, 23.74], [-4.61, 11.16, 23.42], [-1.52, 10.47, 27.1], [-3.66, 4.72, 26.2], [-4.46, 13.37, 6.85], [-6.69, 6.68, 6.95], [-4.46, 8.92, 9.15], [2.23, 4.46, 9.16], [-4.46, 6.69, 9.17], [-6.69, 6.69, 11.32], [-4.46, 8.92, 11.44], [-6.69, 6.69, 14.2], [-8.92, 4.46, 14.32], [-6.69, 6.69, 16.5], [-4.46, 6.69, 16.5], [2.23, 4.46, 16.5], [-4.46, 8.92, 18.68], [-6.69, 6.69, 18.8], [-8.92, 4.46, 21.55], [-6.69, 6.69, 21.68], [-4.41, 13.29, 23.85], [-6.66, 4.46, 23.98], [-0.09, 2.17, 24.0], [-6.92, 5.71, 27.05], [-5.07, 7.5, 25.88], [0.0, 4.45, 6.85], [2.23, 6.68, 6.95], [-0.0, 0.0, 9.15], [2.23, 8.92, 9.16], [-4.46, 11.15, 9.17], [2.23, 6.69, 11.32], [4.46, 8.92, 11.44], [2.23, 6.69, 14.2], [0.0, 4.46, 14.32], [2.23, 6.69, 16.5], [-4.46, 11.15, 16.5], [2.23, 8.92, 16.5], [4.46, 8.92, 18.68], [2.23, 6.69, 18.8], [0.0, 4.46, 21.55], [2.23, 6.69, 21.68], [-0.05, 4.39, 23.81], [2.16, 4.44, 23.62], [-0.06, 6.67, 23.56], [2.19, 6.54, 25.22], [4.04, 8.35, 26.16], [0.0, 8.91, 6.85], [-2.23, 2.22, 6.95], [-0.0, 4.46, 9.15], [-2.23, 4.46, 9.16], [0.0, 2.23, 9.17], [-2.23, 2.23, 11.32], [-0.0, 4.46, 11.44], [-2.23, 2.23, 14.2], [0.0, 8.92, 14.32], [-2.23, 2.23, 16.5], [-0.0, 2.23, 16.5], [-2.23, 4.46, 16.5], [-0.0, 4.46, 18.68], [-2.23, 2.23, 18.8], [0.0, 8.92, 21.55], [-2.23, 2.23, 21.68], [0.03, 8.94, 23.78], [2.24, 8.88, 23.72], [-4.38, 2.24, 24.04], [-1.82, 1.65, 26.77], [-0.3, 5.35, 26.13], [-1.42, 11.17, 49.15], [-1.71, 1.48, 47.74], [-6.11, 3.85, 47.95], [1.44, 2.97, 47.42], [-1.15, 9.76, 47.68], [-7.52, 5.35, 47.54], [-2.99, 9.0, 46.88], [0.89, 10.62, 47.08], [0.96, 4.91, 46.98], [3.13, 8.65, 46.78], [-4.63, 4.72, 46.82], [-2.07, 5.62, 46.77], [-0.31, 8.18, 46.62], [-5.77, 7.79, 46.38], [-1.61, 11.4, 46.28], [-0.44, 2.53, 46.51], [-4.16, 3.06, 45.49], [-2.11, 7.4, 45.73], [2.38, 5.07, 45.42], [0.2, 0.59, 45.51], [-0.79, 4.54, 45.63], [-3.16, 10.38, 45.34], [-5.37, 6.01, 45.39], [1.34, 8.73, 45.5], [-3.81, 6.9, 44.42], [1.75, 6.92, 44.51], [-2.31, 3.49, 44.5], [-3.57, 12.25, 44.47], [0.89, 4.27, 44.14], [-7.22, 5.95, 44.25], [0.46, 10.21, 44.18], [-2.19, 9.02, 44.08], [3.07, 9.34, 44.09], [-1.22, 6.07, 44.1], [-4.91, 4.4, 43.96], [-4.89, 9.88, 44.15], [3.54, 7.41, 43.25], [-3.0, 5.2, 43.25], [-3.9, 8.36, 42.9], [-6.73, 4.19, 42.91], [-2.29, 1.98, 42.94], [0.49, 6.11, 42.91], [-0.86, 9.61, 42.58], [1.34, 2.91, 42.59], [-0.41, 7.63, 41.78], [-0.51, 2.11, 41.78], [-5.7, 8.19, 41.78], [-1.34, 11.59, 41.78], [-2.74, 3.76, 41.71], [-3.47, 6.55, 41.7], [2.25, 6.84, 41.71], [-4.01, 12.39, 41.71], [-6.82, 5.69, 41.35], [0.92, 10.03, 41.35], [0.61, 4.62, 41.35], [-2.67, 9.19, 41.35], [2.47, 5.15, 40.34], [0.24, 0.7, 40.34], [-4.22, 2.93, 40.34], [-1.99, 7.38, 40.34], [-2.95, 11.03, 40.34], [-1.03, 3.73, 40.35], [1.2, 8.19, 40.34], [-5.18, 6.57, 40.34], [2.84, 9.08, 39.34], [-4.9, 4.73, 39.34], [-4.59, 10.15, 39.34], [-1.31, 5.57, 39.34], [-1.24, 11.0, 38.98], [-0.51, 8.22, 38.98], [-6.24, 7.93, 38.98], [0.02, 2.38, 38.98], [-3.57, 7.13, 38.91], [-3.47, 12.65, 38.91], [1.72, 6.57, 38.91], [-2.64, 3.18, 38.91], [-3.11, 5.16, 38.1], [3.58, 7.39, 38.1], [-1.69, 1.66, 37.76], [-0.06, 6.42, 37.76], [-4.52, 8.65, 37.76], [-6.15, 3.89, 37.76], [1.35, 2.93, 37.42], [-0.88, 9.61, 37.42], [-7.1, 5.41, 36.61], [-2.74, 8.8, 36.61], [0.99, 10.42, 36.61], [0.88, 4.91, 36.61], [-4.97, 10.45, 36.54], [3.22, 8.78, 36.54], [-4.44, 4.61, 36.54], [-1.78, 5.7, 36.54], [-0.13, 7.92, 36.19], [-5.77, 7.8, 36.19], [-1.62, 11.3, 36.19], [-0.44, 2.51, 36.19], [-4.22, 2.92, 35.18], [-1.99, 7.38, 35.18], [2.47, 5.16, 35.18], [0.24, 0.7, 35.18], [-0.72, 4.35, 35.18], [-3.26, 10.42, 35.18], [-5.49, 5.96, 35.18], [1.5, 8.8, 35.18], [-3.85, 6.85, 34.17], [1.79, 6.96, 34.17], [-2.36, 3.46, 34.17], [-3.54, 12.26, 34.17], [0.99, 4.32, 33.82], [-7.2, 5.99, 33.82], [0.45, 10.16, 33.82], [-2.21, 9.07, 33.82], [3.12, 9.36, 33.74], [-1.24, 5.96, 33.74], [-4.97, 4.34, 33.74], [-4.87, 9.87, 33.74], [3.54, 7.38, 32.96], [-3.08, 5.18, 32.96], [-3.92, 8.35, 32.61], [-6.77, 4.19, 32.64], [-2.25, 1.98, 32.62], [0.54, 6.08, 32.56], [-0.84, 9.57, 32.27], [1.3, 2.9, 32.26], [-0.36, 7.63, 31.45], [-0.51, 2.05, 31.44], [-5.73, 8.19, 31.52], [-1.38, 11.57, 31.4], [-2.61, 3.82, 31.42], [-3.43, 6.57, 31.31], [2.25, 6.77, 31.31], [-4.06, 12.43, 31.45], [-6.86, 5.64, 31.08], [0.93, 10.09, 31.04], [0.58, 4.58, 30.96], [-2.62, 9.17, 31.03], [2.41, 5.06, 29.92], [0.26, 0.65, 29.91], [-4.17, 3.11, 30.22], [-1.92, 7.38, 29.96], [-3.14, 11.02, 30.24], [-0.96, 3.56, 29.86], [1.33, 8.27, 30.05], [-5.24, 6.54, 30.17], [3.0, 8.71, 28.94], [-4.89, 4.79, 29.1], [-4.56, 10.01, 29.08], [-1.3, 5.49, 28.89], [-0.36, 8.27, 28.74], [-6.12, 7.76, 28.73], [0.1, 2.27, 28.63], [-3.15, 7.22, 28.13], [-3.15, 12.4, 28.65], [1.94, 6.22, 28.09], [-2.8, 3.08, 28.66], [-3.19, 5.04, 27.95], [-4.96, 11.68, 27.74], [0.0, 6.57, 27.54], [-4.68, 8.48, 27.45], [-4.29, 10.11, 26.22]], "relaxed_positions_A": [[-4.46, 4.45, 6.85], [-2.23, 6.68, 6.95], [-0.0, 8.92, 9.15], [-2.23, 8.92, 9.16], [0.0, 6.69, 9.17], [-2.23, 6.69, 11.32], [0.0, 8.92, 11.44], [-2.23, 6.69, 14.2], [-4.46, 4.46, 14.32], [-2.23, 6.69, 16.5], [0.0, 6.69, 16.5], [-2.23, 8.92, 16.5], [0.0, 8.92, 18.68], [-2.23, 6.69, 18.8], [-4.46, 4.46, 21.55], [-2.23, 6.69, 21.68], [-4.45, 4.49, 23.83], [-2.24, 4.55, 23.72], [-4.34, 6.72, 23.54], [-2.38, 6.92, 25.35], [0.03, 8.02, 26.08], [-4.46, 8.91, 6.85], [-2.23, 11.14, 6.95], [-4.46, 4.46, 9.15], [-6.69, 4.46, 9.16], [-4.46, 2.23, 9.17], [-2.23, 11.15, 11.32], [-4.46, 4.46, 11.44], [-2.23, 11.15, 14.2], [-4.46, 8.92, 14.32], [-2.23, 11.15, 16.5], [0.0, 11.15, 16.5], [-6.69, 4.46, 16.5], [-4.46, 4.46, 18.68], [-2.23, 11.15, 18.8], [-4.46, 8.92, 21.55], [-2.23, 11.15, 21.68], [-4.47, 9.04, 24.04], [-2.19, 9.07, 23.8], [-4.61, 11.16, 23.44], [-1.52, 10.55, 27.01], [-3.63, 4.71, 26.24], [-4.46, 13.37, 6.85], [-6.69, 6.68, 6.95], [-4.46, 8.92, 9.15], [2.23, 4.46, 9.16], [-4.46, 6.69, 9.17], [-6.69, 6.69, 11.32], [-4.46, 8.92, 11.44], [-6.69, 6.69, 14.2], [-8.92, 4.46, 14.32], [-6.69, 6.69, 16.5], [-4.46, 6.69, 16.5], [2.23, 4.46, 16.5], [-4.46, 8.92, 18.68], [-6.69, 6.69, 18.8], [-8.92, 4.46, 21.55], [-6.69, 6.69, 21.68], [-4.42, 13.29, 23.85], [-6.66, 4.44, 24.03], [-0.08, 2.16, 24.06], [-6.94, 5.73, 27.03], [-5.05, 7.49, 25.92], [0.0, 4.45, 6.85], [2.23, 6.68, 6.95], [-0.0, 0.0, 9.15], [2.23, 8.92, 9.16], [-4.46, 11.15, 9.17], [2.23, 6.69, 11.32], [4.46, 8.92, 11.44], [2.23, 6.69, 14.2], [0.0, 4.46, 14.32], [2.23, 6.69, 16.5], [-4.46, 11.15, 16.5], [2.23, 8.92, 16.5], [4.46, 8.92, 18.68], [2.23, 6.69, 18.8], [0.0, 4.46, 21.55], [2.23, 6.69, 21.68], [-0.05, 4.38, 23.8], [2.18, 4.43, 23.67], [-0.07, 6.67, 23.63], [2.19, 6.54, 25.25], [4.03, 8.35, 26.2], [0.0, 8.91, 6.85], [-2.23, 2.22, 6.95], [-0.0, 4.46, 9.15], [-2.23, 4.46, 9.16], [0.0, 2.23, 9.17], [-2.23, 2.23, 11.32], [0.0, 4.46, 11.44], [-2.23, 2.23, 14.2], [0.0, 8.92, 14.32], [-2.23, 2.23, 16.5], [0.0, 2.23, 16.5], [-2.23, 4.46, 16.5], [0.0, 4.46, 18.68], [-2.23, 2.23, 18.8], [0.0, 8.92, 21.55], [-2.23, 2.23, 21.68], [0.03, 8.95, 23.78], [2.25, 8.9, 23.78], [-4.38, 2.24, 24.16], [-1.85, 1.64, 26.75], [-0.29, 5.33, 26.19], [-1.41, 11.17, 49.16], [-1.7, 1.47, 47.75], [-6.1, 3.84, 47.96], [1.45, 2.96, 47.43], [-1.14, 9.75, 47.69], [-7.51, 5.34, 47.55], [-2.98, 8.99, 46.89], [0.9, 10.62, 47.1], [0.97, 4.91, 47.0], [3.14, 8.64, 46.79], [-4.62, 4.71, 46.83], [-2.07, 5.61, 46.79], [-0.3, 8.18, 46.63], [-5.76, 7.78, 46.39], [-1.6, 11.4, 46.29], [-0.43, 2.52, 46.52], [-4.15, 3.05, 45.5], [-2.1, 7.39, 45.74], [2.39, 5.07, 45.43], [0.21, 0.59, 45.53], [-0.78, 4.53, 45.64], [-3.15, 10.37, 45.35], [-5.36, 6.01, 45.4], [1.34, 8.72, 45.51], [-3.8, 6.89, 44.44], [1.76, 6.92, 44.52], [-2.3, 3.48, 44.51], [-3.57, 12.24, 44.48], [0.9, 4.26, 44.15], [-7.21, 5.95, 44.27], [0.47, 10.2, 44.19], [-2.18, 9.02, 44.09], [3.07, 9.34, 44.1], [-1.21, 6.06, 44.12], [-4.9, 4.39, 43.97], [-4.88, 9.88, 44.16], [3.55, 7.4, 43.27], [-3.0, 5.19, 43.26], [-3.89, 8.35, 42.91], [-6.73, 4.18, 42.92], [-2.28, 1.97, 42.95], [0.5, 6.1, 42.92], [-0.85, 9.61, 42.59], [1.34, 2.9, 42.61], [-0.4, 7.63, 41.79], [-0.5, 2.11, 41.8], [-5.69, 8.19, 41.79], [-1.34, 11.59, 41.79], [-2.73, 3.76, 41.72], [-3.46, 6.54, 41.72], [2.26, 6.83, 41.72], [-4.0, 12.38, 41.72], [-6.81, 5.69, 41.37], [0.93, 10.03, 41.37], [0.62, 4.61, 41.37], [-2.66, 9.19, 41.37], [2.48, 5.15, 40.36], [0.25, 0.69, 40.36], [-4.21, 2.92, 40.36], [-1.98, 7.38, 40.36], [-2.95, 11.03, 40.36], [-1.02, 3.73, 40.36], [1.21, 8.19, 40.36], [-5.18, 6.57, 40.36], [2.85, 9.07, 39.35], [-4.89, 4.73, 39.35], [-4.59, 10.15, 39.35], [-1.3, 5.57, 39.35], [-1.23, 11.0, 39.0], [-0.5, 8.22, 39.0], [-6.23, 7.92, 39.0], [0.03, 2.37, 39.0], [-3.56, 7.13, 38.92], [-3.46, 12.65, 38.92], [1.73, 6.56, 38.92], [-2.63, 3.17, 38.92], [-3.1, 5.15, 38.11], [3.59, 7.38, 38.11], [-1.68, 1.66, 37.77], [-0.05, 6.41, 37.77], [-4.51, 8.64, 37.77], [-6.14, 3.89, 37.77], [1.36, 2.92, 37.43], [-0.87, 9.61, 37.43], [-7.09, 5.4, 36.63], [-2.73, 8.8, 36.63], [1.0, 10.42, 36.63], [0.89, 4.9, 36.63], [-4.96, 10.45, 36.55], [3.23, 8.77, 36.55], [-4.43, 4.6, 36.55], [-1.77, 5.69, 36.55], [-0.13, 7.92, 36.2], [-5.76, 7.8, 36.2], [-1.61, 11.3, 36.2], [-0.43, 2.5, 36.2], [-4.21, 2.92, 35.19], [-1.98, 7.38, 35.19], [2.48, 5.15, 35.19], [0.25, 0.69, 35.19], [-0.72, 4.34, 35.19], [-3.25, 10.42, 35.19], [-5.48, 5.96, 35.19], [1.51, 8.8, 35.19], [-3.84, 6.84, 34.18], [1.8, 6.96, 34.18], [-2.36, 3.46, 34.18], [-3.53, 12.26, 34.18], [1.0, 4.31, 33.83], [-7.19, 5.99, 33.83], [0.46, 10.15, 33.83], [-2.2, 9.06, 33.83], [3.12, 9.36, 33.75], [-1.23, 5.96, 33.75], [-4.96, 4.33, 33.75], [-4.86, 9.86, 33.75], [3.55, 7.37, 32.96], [-3.07, 5.17, 32.96], [-3.92, 8.34, 32.61], [-6.76, 4.19, 32.64], [-2.24, 1.97, 32.62], [0.55, 6.07, 32.57], [-0.83, 9.56, 32.27], [1.31, 2.9, 32.26], [-0.36, 7.62, 31.47], [-0.5, 2.04, 31.45], [-5.72, 8.19, 31.53], [-1.36, 11.56, 31.42], [-2.61, 3.81, 31.43], [-3.42, 6.56, 31.34], [2.26, 6.77, 31.33], [-4.04, 12.42, 31.46], [-6.83, 5.65, 31.09], [0.94, 10.07, 31.05], [0.58, 4.58, 30.98], [-2.62, 9.17, 31.05], [2.41, 5.07, 29.94], [0.28, 0.65, 29.93], [-4.16, 3.09, 30.23], [-1.92, 7.37, 29.99], [-3.12, 11.01, 30.23], [-0.95, 3.55, 29.86], [1.33, 8.25, 30.04], [-5.21, 6.56, 30.15], [3.02, 8.72, 28.98], [-4.88, 4.77, 29.13], [-4.56, 10.02, 29.1], [-1.3, 5.5, 28.91], [-0.39, 8.28, 28.76], [-6.15, 7.78, 28.74], [0.1, 2.27, 28.63], [-3.24, 7.19, 28.25], [-3.13, 12.41, 28.67], [1.91, 6.29, 28.19], [-2.79, 3.07, 28.68], [-3.19, 5.03, 27.97], [-4.95, 11.69, 27.76], [-0.01, 6.59, 27.55], [-4.7, 8.49, 27.47], [-4.3, 10.12, 26.25]], "largest_force_eV_per_A": 0.078}, "notes_on_the_results": {"warnings": ["Alone, the slab of In₂O₃ has states deep in its gap, as a face that isn't fully reconstructed does. Its bare levels, the dipole and the work may therefore be far from a real surface's, and so may the line-up where the crystals hardly bond.", "The joined cell has rearranged, moving an atom of H in Rb₂CaH₄ by 1.6 Å, and another search could end elsewhere.", "The crystals have begun to react or mix, and the values include that. These atoms have lost at least half of their shortest bonds to their own crystal, and are bonded to the other: 1 Rb of Rb₂CaH₄ (from H to O).", "Alone, the slab of In₂O₃ has rearranged, moving an atom of O by 2.9 Å. Its bare levels are that slab's, and the work is measured against it.", "The joined cell is the search's own, and wasn't started again from the lower bare film, so it may not be the lowest. A lower one would have a higher work, and could have another line-up and dipole.", "The comparison with measurements had each search's own bare slabs and joined cell, so it doesn't test a work that is found this way."]}, "run_times": ["structure search with the learned potential PET-MAD and D3 (265 atoms): 1,546 s on 16 vCPUs (AMD EPYC).", "r²SCAN+rVV10 potentials and edges of a bulk crystal in our DFT code, 2 runs (7 to 40 atoms): 9 to 42 s each on 16 vCPUs (AMD EPYC, Intel Xeon).", "HSE06 band edges of a bulk crystal in our DFT code (7 atoms): 9 s on 16 vCPUs (Intel Xeon).", "HSE06 band edges of a bulk crystal in our DFT code (40 atoms): 15 s on 60 vCPUs (AMD EPYC).", "r²SCAN+rVV10 relaxation of a slab in our DFT code, 5 runs (105 to 265 atoms): 28 to 2,910 s each on 16 vCPUs (AMD EPYC, Intel Xeon).", "r²SCAN+rVV10 single point of a slab in our DFT code, 5 runs (105 to 265 atoms): 23 to 789 s each on 16 vCPUs (Intel Xeon).", "r²SCAN+rVV10 relaxation of the film that starts from the table's slab in our DFT code (160 atoms): 327 s on 16 vCPUs (Intel Xeon).", "r²SCAN+rVV10 single point of the film that starts from the table's slab in our DFT code (160 atoms): 281 s on 16 vCPUs (Intel Xeon).", "HSE06 band edges of Rb₂CaH₄, at listed points and over the zone, in our DFT code (7 atoms): 8 s on 16 vCPUs (AMD EPYC).", "HSE06 band edges of In₂O₃, at listed points and over the zone, in our DFT code (40 atoms): 23 s on 16 vCPUs (Intel Xeon)."]}